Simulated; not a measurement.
{"subject": "Segregation of W to the Σ17 (410)[001] symmetric tilt boundary of Cu (fcc)", "series": ["Guests at the Σ17 (410)[001] symmetric tilt boundary of Cu (fcc), in which the guest changes", "W at the grain boundaries of Cu (fcc), in which the boundary changes", "W at the Σ17 (410)[001] symmetric tilt boundary of fcc metals, in which the host changes"], "method": "Plane-wave PAW r²SCAN, at a cutoff of 450 eV, with no spin–orbit coupling, zero-point energy or entropy. The periodic cell has 162 sites and one guest for every 0.79 nm² of the boundary, 9.1 Å from its images. Its size is fixed, and its second boundary, whose atoms are held, is 12.0 Å away. The learned potential PET-MAD proposed forms at the boundary from 24 starts. r²SCAN relaxed 7 of those forms, mostly the likeliest to be lowest. The perfect crystal, in a cell of 108 sites, was searched likewise. The starts had the guest both on sites and in holes, and an atom that it replaces goes to the perfect crystal. A guest beside a vacancy wasn't tried, and a large one may lie lower there. Relaxations ran to 0.015 eV/Å, looser than the program's default, on 4 k-points with a Gaussian smearing of 0.25 eV. Each energy is a single point on 32 k-points, at a smearing of 0.15 eV, with a search for lower electronic states, extrapolated to no smearing. In those the program solves a few k-points and interpolates to the rest, which isn't its default, and the search's trials take a coarser mesh. The other cells' meshes are about as dense. The other methods are such single points on r²SCAN's lowest structures, scaled to their own volume of Cu: PBEsol (360 eV, lengths × 0.9964) and RPBE (360 eV, lengths × 1.0269). Neighbours are an element's atoms up to 1.25 times as far as its nearest. A segregation energy is a form's energy less that of the guest's lowest form in the perfect crystal, so a negative one means that the boundary binds it. Whether the guest would dissolve or precipitate isn't tested.", "known_errors": "In our tests on 14 cases in metals, twice the area moved the lowest segregation energy by 0.04 eV on average (6% of the mean size, and at most 0.20 eV), and the change in the work of separation by 0.05 eV on average (5% of the mean size, and at most 0.39 eV). Harder searches on other potentials found a form over 0.05 eV lower, in the bulk or at the boundary, in none of 40 random cases, and on the faces in 1 of 40.", "lab_check": "This sort missed its lab check, of segregation energies in metals. Differences between guests' enthalpies in one metal were off by 0.43 eV, or 139% of their measured size. The median of three of our higher-energy boundaries stood for a polycrystal. Ours is the lowest site's energy at 0 K, while a measurement is made hot, and averages over many sites.", "clean_boundary": {"method": "r²SCAN", "crystal": "fcc", "sigma": 17, "disorientation_deg": 28.07, "energy_J_m2": 0.984, "excess_volume_A": 0.25, "work_of_separation_J_m2": 2.79, "roomiest_hole_radius_A": 2.03, "roomiest_hole_radius_in_the_bulk_A": 1.79, "repeat_in_coincidence_cells": 1, "found_by": "A search of 1,750 trials on interatomic potentials, ranked by the learned PET-MAD, varied the grains' slide, the boundary's number of atoms and its repeat, at the crystal's composition. r²SCAN relaxed the lowest candidates, and this is the lowest of those that ended soundly, or the simplest that ties with it."}, "in_the_perfect_crystal": [{"form": "in place of Cu", "r²SCAN": {"site_without_the_guest": {"neighbours": "12 Cu at a mean 2.53 Å", "Voronoi_volume_A3": 11.4}, "guest_to_neighbours_A": {"Cu": [2.57, 2.57, 2.57, 2.57, 2.57, 2.57, 2.57, 2.57, 2.57, 2.57, 2.57, 2.57]}, "guest_Voronoi_volume_A3": 12.0, "largest_move_of_the_host_A": 0.04, "guest_Bader_charge_e": 0.57, "guest_Hirshfeld_moment_muB": 0.0}, "PBEsol": {"guest_Hirshfeld_moment_muB": 0.0}, "RPBE": {"guest_Hirshfeld_moment_muB": 0.0}}], "at_the_boundary": [{"form": "in place of Cu, on the plane (the roomiest site)", "such_places_per_nm2": 3.79, "r²SCAN": {"site_without_the_guest": {"neighbours": "14 Cu at a mean 2.78 Å", "Voronoi_volume_A3": 14.5}, "guest_to_neighbours_A": {"Cu": [2.63, 2.63, 2.66, 2.66, 2.67, 2.67, 2.83, 2.84, 2.86, 2.87, 2.88, 2.88, 2.9, 2.92]}, "guest_Voronoi_volume_A3": 14.6, "largest_move_of_the_host_A": 0.05, "guest_Bader_charge_e": 0.64, "guest_Hirshfeld_moment_muB": 0.0, "segregation_energy_eV": -0.7}, "PBEsol": {"guest_Hirshfeld_moment_muB": 0.0}, "RPBE": {"guest_Hirshfeld_moment_muB": 0.0}}, {"form": "in place of Cu, 2.7 Å from the plane", "such_places_per_nm2": 7.59, "r²SCAN": {"site_without_the_guest": {"neighbours": "12 Cu at a mean 2.55 Å", "Voronoi_volume_A3": 11.6}, "guest_to_neighbours_A": {"Cu": [2.52, 2.52, 2.53, 2.53, 2.56, 2.57, 2.59, 2.59, 2.63, 2.63, 2.63, 2.72]}, "guest_Voronoi_volume_A3": 12.2, "largest_move_of_the_host_A": 0.16, "guest_Bader_charge_e": 0.58, "guest_Hirshfeld_moment_muB": 0.0, "segregation_energy_eV": -0.25}}, {"form": "in place of Cu, on the plane", "such_places_per_nm2": 3.79, "r²SCAN": {"site_without_the_guest": {"neighbours": "12 Cu at a mean 2.58 Å", "Voronoi_volume_A3": 12.3}, "guest_to_neighbours_A": {"Cu": [2.58, 2.59, 2.59, 2.6, 2.62, 2.62, 2.63, 2.63, 2.63, 2.63, 2.67, 2.67]}, "guest_Voronoi_volume_A3": 12.8, "largest_move_of_the_host_A": 0.07, "guest_Bader_charge_e": 0.56, "guest_Hirshfeld_moment_muB": 0.0, "segregation_energy_eV": -0.25}}, {"form": "in place of Cu, 2.2 Å from the plane", "such_places_per_nm2": 7.59, "r²SCAN": {"site_without_the_guest": {"neighbours": "12 Cu at a mean 2.58 Å", "Voronoi_volume_A3": 11.9}, "guest_to_neighbours_A": {"Cu": [2.45, 2.5, 2.5, 2.57, 2.57, 2.58, 2.6, 2.63, 2.63, 2.65, 2.75, 2.76]}, "guest_Voronoi_volume_A3": 12.4, "largest_move_of_the_host_A": 0.11, "guest_Bader_charge_e": 0.57, "guest_Hirshfeld_moment_muB": 0.0, "segregation_energy_eV": -0.23}}, {"form": "in place of Cu, 1.9 Å from the plane", "such_places_per_nm2": 7.59, "r²SCAN": {"site_without_the_guest": {"neighbours": "12 Cu at a mean 2.56 Å", "Voronoi_volume_A3": 11.7}, "guest_to_neighbours_A": {"Cu": [2.46, 2.5, 2.5, 2.54, 2.61, 2.61, 2.62, 2.62, 2.63, 2.63, 2.66, 2.74]}, "guest_Voronoi_volume_A3": 12.3, "largest_move_of_the_host_A": 0.12, "guest_Bader_charge_e": 0.58, "guest_Hirshfeld_moment_muB": 0.0, "segregation_energy_eV": -0.21}}, {"form": "in place of Cu, 3.2 Å from the plane", "such_places_per_nm2": 7.59, "r²SCAN": {"site_without_the_guest": {"neighbours": "12 Cu at a mean 2.53 Å", "Voronoi_volume_A3": 11.4}, "guest_to_neighbours_A": {"Cu": [2.53, 2.54, 2.54, 2.57, 2.57, 2.57, 2.57, 2.58, 2.58, 2.61, 2.61, 2.63]}, "guest_Voronoi_volume_A3": 12.0, "largest_move_of_the_host_A": 0.11, "guest_Bader_charge_e": 0.6, "guest_Hirshfeld_moment_muB": 0.0, "segregation_energy_eV": -0.17}}, {"form": "in place of Cu, on the plane (the tightest site)", "such_places_per_nm2": 3.79, "r²SCAN": {"site_without_the_guest": {"neighbours": "10 Cu at a mean 2.42 Å", "Voronoi_volume_A3": 10.8}, "guest_to_neighbours_A": {"Cu": [2.46, 2.46, 2.46, 2.46, 2.46, 2.47, 2.48, 2.48, 2.6, 2.6]}, "guest_Voronoi_volume_A3": 11.8, "largest_move_of_the_host_A": 0.11, "guest_Bader_charge_e": 0.54, "guest_Hirshfeld_moment_muB": 0.0, "segregation_energy_eV": 0.54}}], "lowest_form": {"segregation_energy_eV": {"r²SCAN": -0.7, "PBEsol": -0.69, "RPBE": -0.39}, "agreement": "The methods agree on the sign. In r²SCAN, PBEsol and RPBE the boundary binds the guest. They span 0.31 eV, or 44% of the largest."}, "cohesion": {"method": "The cell is parted at the weakest cut that was found for the clean boundary (others may be as weak) by 13 Å of vacuum, with a dipole correction, and relaxed. The change in the work of separation is the guest's energy on the faces less that in its lowest form at the boundary (Rice and Wang's measure), so a positive one strengthens it and a negative one embrittles it. This is ideal brittle parting, with no plasticity, and it matters only as far as the guest gathers there. r²SCAN relaxed 4 of the potential's forms on the faces.", "lab_check": "This sort passed its lab check, of the sign of a guest's effect on cohesion in metals. Most of those measurements are loose, and the size of the change is unchecked.", "with_the_guest_in_its_lowest_form_on_or_just_under_either_face": {"form": "in place of Cu, 1.9 Å beneath the outermost plane of a face", "r²SCAN": {"site_without_the_guest": {"neighbours": "12 Cu at a mean 2.51 Å", "Voronoi_volume_A3": 11.2}, "guest_to_neighbours_A": {"Cu": [2.44, 2.52, 2.53, 2.53, 2.57, 2.58, 2.58, 2.59, 2.6, 2.6, 2.6, 2.6]}, "guest_Voronoi_volume_A3": 11.9, "largest_move_of_the_host_A": 0.17, "guest_Bader_charge_e": 0.62, "guest_Hirshfeld_moment_muB": 0.0, "change_in_work_function_eV": -0.09, "segregation_energy_eV": -0.41}, "PBEsol": {"guest_Hirshfeld_moment_muB": 0.0}, "RPBE": {"guest_Hirshfeld_moment_muB": 0.0}, "change_in_work_of_separation_eV_per_guest": {"r²SCAN": 0.28, "PBEsol": 0.29, "RPBE": 0.02}, "at_this_coverage": {"r²SCAN": {"J_m2": 0.06, "percent_of_the_clean_work": 2.0}}, "agreement": "In r²SCAN and PBEsol it raises the work of separation of the boundary. In RPBE the value is within 0.05 eV of zero. They span 0.27 eV, or 93% of the largest."}, "with_the_guest_left_where_that_cut_finds_it": {"form": "in place of Cu, 0.6 Å beneath the outermost plane of a face, though open to the vacuum", "r²SCAN": {"site_without_the_guest": {"neighbours": "8 Cu at a mean 2.50 Å"}, "guest_to_neighbours_A": {"Cu": [2.56, 2.56, 2.56, 2.56, 2.57, 2.58, 2.59, 2.59]}, "largest_move_of_the_host_A": 0.15, "guest_Bader_charge_e": 0.47, "guest_Hirshfeld_moment_muB": 1.48, "change_in_work_function_eV": 0.03, "segregation_energy_eV": 0.82}, "PBEsol": {"guest_Hirshfeld_moment_muB": 0.0}, "RPBE": {"guest_Hirshfeld_moment_muB": 1.52}, "change_in_work_of_separation_eV_per_guest": {"r²SCAN": 1.52, "PBEsol": 1.59, "RPBE": 1.4}, "at_this_coverage": {"r²SCAN": {"J_m2": 0.31, "percent_of_the_clean_work": 11.0}}, "agreement": "The methods agree on the sign. In r²SCAN, PBEsol and RPBE it raises the work of this parting, which isn't the easiest. They span 0.19 eV, or 12% of the largest."}}, "structure": {"about": "The lowest form at the boundary, relaxed in r²SCAN, in Å, from the guest outwards. The boundary is normal to z.", "cell": [[5.363, -7.371, 0.0], [5.363, 7.371, 0.0], [0.0, 0.0, 23.923]], "atoms": "W 0.00 0.00 0.00; Cu 1.81 -1.91 0.01; Cu -1.81 -1.91 0.01; Cu 1.81 1.58 -1.15; Cu -1.82 1.57 -1.15; Cu 1.81 1.57 1.16; Cu -1.81 1.57 1.16; Cu 0.00 -2.17 -1.82; Cu 0.00 -2.17 1.83; Cu 1.80 -0.58 -2.15; Cu -1.80 -0.58 -2.16; Cu 1.79 -0.58 2.17; Cu -1.80 -0.58 2.17; Cu 0.00 1.10 -2.69; Cu 0.00 1.10 2.70; Cu 3.57 -0.03 0.00; Cu -3.57 -0.03 0.03; Cu 0.00 3.33 -1.52; Cu 0.00 3.33 1.53; Cu 0.00 -3.70 0.00; Cu -1.79 3.69 0.01; Cu 1.79 3.70 0.01; Cu 0.00 -1.00 -4.01; Cu 0.00 -1.00 4.02; Cu 3.58 -2.21 -1.86; Cu -3.59 -2.21 -1.86; Cu 3.58 -2.21 1.87; Cu -3.59 -2.21 1.87; Cu 3.58 1.12 -2.74; Cu -3.58 1.12 -2.74; Cu 3.58 1.12 2.76; Cu -3.59 1.12 2.75; Cu 1.78 -4.04 -1.53; Cu -1.78 -4.04 -1.53; Cu 1.78 -4.03 1.55; Cu -1.78 -4.03 1.55; Cu 1.79 2.93 -3.21; Cu -1.79 2.93 -3.21; Cu 1.79 2.93 3.22; Cu -1.79 2.93 3.22; Cu 1.78 0.72 -4.42; Cu -1.79 0.72 -4.42; Cu 1.78 0.72 4.44; Cu -1.79 0.72 4.44; Cu 1.78 -2.69 -3.60; Cu -1.79 -2.69 -3.60; Cu 1.78 -2.69 3.62; Cu -1.79 -2.69 3.62; Cu 0.00 -4.43 -3.20; Cu 3.57 -0.99 -4.02; Cu 0.00 2.47 -4.88; Cu -3.58 -0.99 -4.02; Cu 0.00 -4.43 3.21; Cu 3.57 -1.00 4.03; Cu -3.58 -0.99 4.03; Cu -0.01 2.47 4.90; Cu 0.00 5.50 0.00; Cu 0.00 4.67 -3.61; Cu 0.00 4.67 3.62; Cu 0.00 -5.83 -1.15; Cu -0.01 -5.83 1.16; Cu -0.01 0.30 -6.17; Cu -0.01 0.30 6.19; Cu -0.01 -3.14 -5.34; Cu 1.78 -1.42 -5.77; Cu -1.79 -1.42 -5.77; Cu -0.01 -3.14 5.36; Cu 1.78 -1.42 5.78; Cu -1.79 -1.42 5.78; Cu 1.78 4.22 -5.35; Cu -1.79 4.22 -5.35; Cu 1.78 4.22 5.36; Cu -1.79 4.22 5.36; Cu 1.78 2.03 -6.60; Cu 0.00 6.79 -2.20; Cu -1.79 2.03 -6.60; Cu -0.01 6.79 2.21; Cu 3.57 0.30 -6.18; Cu 1.78 2.03 6.61; Cu -3.58 0.30 -6.18; Cu 1.78 -4.90 -4.89; Cu -1.80 2.03 6.61; Cu -1.79 -4.90 -4.89; Cu 3.57 0.30 6.19; Cu 1.78 -4.90 4.90; Cu -1.79 -4.89 4.91; Cu -3.58 0.30 6.19; Cu -0.01 -1.84 -7.52; Cu -0.01 -1.84 7.53; Cu 0.00 -6.65 -4.44; Cu 0.00 -6.65 4.45; Cu -0.01 3.78 -7.06; Cu -0.01 3.78 7.07; Cu 1.78 -3.59 -7.06; Cu -1.80 -3.59 -7.06; Cu 1.78 -0.13 -7.93; Cu -1.80 -0.13 -7.93; Cu 1.78 -3.59 7.07; Cu -1.80 -3.59 7.07; Cu 1.78 -0.12 7.94; Cu -1.80 -0.12 7.94; Cu -0.01 5.95 -5.78; Cu -0.01 5.95 5.79; Cu -0.01 1.57 -8.34; Cu -0.01 -5.34 -6.60; Cu -0.01 1.58 8.35; Cu -0.01 -5.34 6.62; Cu 3.56 -1.84 -7.52; Cu -3.58 -1.84 -7.52; Cu 3.56 -1.84 7.53; Cu -3.58 -1.84 7.53; Cu 3.56 1.58 -8.34; Cu -3.58 1.57 -8.34; Cu 3.57 1.58 8.36; Cu -3.58 1.58 8.36; Cu 1.78 3.32 -8.75; Cu -1.80 3.32 -8.75; Cu 1.78 3.32 8.76; Cu -1.80 3.32 8.76; Cu -0.01 -4.05 -8.75; Cu 1.78 -2.24 -9.22; Cu -1.80 -2.24 -9.22; Cu -0.01 -4.05 8.76; Cu 1.78 -2.24 9.23; Cu -1.80 -2.24 9.23; Cu -0.01 -0.54 -9.76; Cu -0.01 -0.54 9.77; Cu 1.78 1.08 -10.10; Cu -1.80 1.08 -10.10; Cu 1.78 1.08 10.12; Cu -1.80 1.08 10.12; Cu 3.56 -0.54 -9.76; Cu -3.59 -0.54 -9.76; Cu 3.57 -0.54 9.77; Cu -3.59 -0.54 9.77; Cu -0.01 5.13 -9.22; Cu -0.01 5.13 9.23; Cu -0.01 7.25 -7.93; Cu -0.01 7.25 7.94; Cu -0.01 2.92 -10.42; Cu -0.01 2.92 10.44; Cu -0.01 -2.67 -10.80; Cu -0.01 -2.67 10.82; Cu 1.78 -4.45 -10.42; Cu -1.80 -4.45 -10.42; Cu 1.78 -4.45 10.44; Cu -1.80 -4.45 10.44; Cu -0.01 -6.29 -10.10; Cu 1.78 4.70 -10.80; Cu -1.80 4.70 -10.80; Cu -0.01 -6.29 10.12; Cu 1.78 4.70 10.82; Cu -1.80 4.70 10.82; Cu -0.01 0.76 -11.95; Cu 1.78 -1.10 -11.95; Cu -1.80 -1.10 -11.95; Cu 1.78 2.56 -11.95; Cu -1.80 2.56 -11.95; Cu 3.56 0.76 -11.95; Cu -3.59 0.76 -11.95; Cu -0.01 -4.81 -11.95; Cu -0.01 6.28 -11.95"}, "run_times": ["relaxations with the learned potential PET-MAD, which propose the guest's sites, 3 runs (108 to 162 atoms): 102 to 263 s each on 16 vCPUs (AMD EPYC, Intel Xeon).", "r²SCAN relaxation, 6 runs (108 to 162 atoms): 95 to 440 s each on 8 vCPUs (AMD EPYC, AMD EPYC 9755).", "r²SCAN single point, with a search for lower electronic states, in the DFT code (108 atoms): 354 s on 16 vCPUs (AMD EPYC).", "r²SCAN single point, with a search for lower electronic states, in the DFT code, 3 runs (108 to 162 atoms): 29 to 83 s each on one H200.", "PBEsol stresses of the perfect crystal, for its lattice, in the DFT code (1 atoms): 4 s on 16 vCPUs (AMD EPYC).", "PBEsol single point, with a search for lower electronic states, in the DFT code, 2 runs (108 atoms): 319 to 546 s each on 8 vCPUs (AMD EPYC, Intel Xeon).", "RPBE stresses of the perfect crystal, for its lattice, in the DFT code (1 atoms): 5 s on 16 vCPUs (AMD EPYC).", "RPBE single point, with a search for lower electronic states, in the DFT code, 2 runs (108 atoms): 466 to 915 s each on 8 vCPUs (AMD EPYC).", "r²SCAN relaxation, 7 runs (162 atoms): 266 to 640 s each on 16 vCPUs (AMD EPYC, AMD EPYC 9755, Intel Xeon, Intel Xeon 6975P-C).", "r²SCAN single point, with a search for lower electronic states, in the DFT code, 10 runs (162 atoms): 40 to 63 s each on one H100.", "PBEsol single point, with a search for lower electronic states, in the DFT code, 3 runs (162 atoms): 29 to 44 s each on one H100.", "PBEsol single point, with a search for lower electronic states, in the DFT code (162 atoms): 546 s on 16 vCPUs (AMD EPYC).", "RPBE single point, with a search for lower electronic states, in the DFT code, 3 runs (162 atoms): 32 to 42 s each on one H100.", "RPBE single point, with a search for lower electronic states, in the DFT code (162 atoms): 647 s on 16 vCPUs (Intel Xeon).", "r²SCAN relaxation (162 atoms): 13 s on one H200.", "r²SCAN relaxation, 5 runs (162 atoms): 13 to 21 s each on one H100.", "PBEsol single point, with a search for lower electronic states, in the DFT code (162 atoms): 30 s on one H200.", "RPBE single point, with a search for lower electronic states, in the DFT code (162 atoms): 32 s on one H200."]}